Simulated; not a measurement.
{"property": "nucleation of a metal on a surface: a small cluster, flat against heaped", "metal": "Ag", "atoms": 2, "substrate": "Ti(0001)", "series": ["Ag clusters on Ti(0001), by the number of atoms", "Clusters of 2 atoms on Ti(0001), by the metal", "Clusters of 2 Ag atoms, by the substrate"], "slab": "The slab was cut from the bulk crystal, and its lowest 32 atoms are held. Its cell has 64 atoms.", "method": "Plane-wave PAW DFT, with a dipole correction, a 3×3 k-mesh and 0.15 eV of Gaussian smearing, from which the energies are extrapolated to none. PBEsol (cutoff 420 eV) chose the structures. r²SCAN+rVV10 (450 eV) and RPBE (420 eV) relaxed those again wherever they give a value, with no wider search. Each of these has its own lattice constant, with r²SCAN+rVV10's c/a. In the DFT code each final energy had a search for lower electronic states with collinear spins, which doesn't try every magnetic order. There is no spin–orbit, zero-point or thermal term, and no vibrations were calculated. The free atom is in each method's lowest state, which needn't be the real atom's.", "search": "The learned potentials PET-MAD-S v1.6.0 and PET-OMat-S v1.0.0 (with D3) relaxed 200 random, grown and altered starts, and any that split or came within 4.3 Å of its periodic image was dropped. PBEsol at 420 eV on a 2×2 k-mesh shifted off Γ began to relax 6 of their low structures, and went on with 5, of which 2 had the full settings. A potential also chose some of the relaxations' steps, but every structure here ends on DFT's own forces (at most 0.06 eV/Å, or 0.08 in the other relaxed methods).", "definitions": "A cluster is heaped if an atom sits on top of others, or stands over 1.2 Å above one and clearly further from the slab, so an upright one counts. Any other is called flat, and can be tilted, puckered or even three-dimensional. Either may be a saddle. One under which a bond of the slab has parted counts apart, as reacted. Reactions, alloying and defects weren't searched for. But for their difference, the energies are of the lower of flat and heaped, and a positive binding is a gain.", "known_errors": "This method missed our own marks against measurements. In r²SCAN+rVV10, dimers' binding on metals had a median error of 47% (0.09 eV; always guessing the measured median gives 34%), too strong in 6 of 14, with the right sign in 10 of 11 changes over 0.1 eV. Lone atoms' binding, nearly all on metals, had a median error of 26% (0.53 eV; always guessing the measured median gives 15%), too strong in 21 of 26, with the right sign in 48 of 62 changes over 0.1 eV. Whether the flat cluster of six is the lower gave the observed wetting in 50 of 59 pairs, and wrongly said 'wets' in 9 and 'does not wet' in 0, while guessing that metals alone are wetted gets 50. No nitride, silica or passivated face was among these. A search of twice the effort from another seed, on 25 random pairs of this sort, ended over 0.1 eV lower for 8 of 129 structures and as much higher for 1 (by at most 1.2 eV, or 11% of that one's binding against free atoms). It found 6 forms that the first hadn't, and missed 3. With a denser mesh (and a metal one layer thicker) or a wider sheet, the binding per atom of 12 clusters of four against free atoms moved by at most 0.09 eV (2%). Heaped less flat moved by at most 0.11 eV (10% of its mean size), but for one case whose new search missed the lowest heap, by 2.0 eV.", "doubts": ["Some of these results are doubtful; see the notes after them."], "energies_eV": {"binding per atom, against lone adatoms": {"PBEsol": 0.04, "r²SCAN+rVV10": 0.13, "RPBE": 0.05}, "binding of the last atom, against a lone adatom": {"PBEsol": 0.09, "r²SCAN+rVV10": 0.26, "RPBE": 0.1}, "energy per atom over the bulk metal": {"PBEsol": -0.24, "r²SCAN+rVV10": 0.02, "RPBE": -0.44}, "binding per atom, against free atoms": {"PBEsol": 3.33, "r²SCAN+rVV10": 3.15, "RPBE": 2.46}}, "agreement_on_the_sign": {"binding per atom, against lone adatoms": "too close to tell, as a value is within 0.04 eV of zero"}, "forms_not_found": {"heaped": "Of the heaped structures that PBEsol followed, 1 became flat."}, "structures_in_PBEsol": {"surface_cell_ang": [[11.6, 0.0], [5.8, 10.05]], "flat": {"shape": "a line", "raised_atoms": 0, "distances_between_neighbours_ang": [2.92], "each_atom's_nearest_in_the_slab_ang": ["Ti 2.64, Ti 2.74, Ti 2.75", "Ti 2.64, Ti 2.76, Ti 2.77"], "heights_over_the_clean_slab's_highest_atom_but_H_ang": [2.03, 2.09], "largest_move_of_a_slab_atom_but_H_ang": 0.14, "atoms'_Hirshfeld_moments_muB": [0.0, 0.0], "moment_of_the_cell_muB": 14.2, "work_function_eV": 4.27, "binding_within_the_cluster_lifted_off_and_frozen_eV": 1.62, "binding_of_that_frozen_cluster_to_the_slab_eV": 5.04, "distance_to_its_periodic_image_ang": 9.2, "atoms_from_its_middle_ang": ["Ag -1.27 -0.72 -0.03", "Ag 1.27 0.72 0.03"], "nearest_slab_atoms_ang": ["Ti 0.02 0.04 -2.20", "Ti -1.44 -2.53 -2.08", "Ti -2.93 0.04 -2.08", "Ti 2.93 0.04 -2.06", "Ti 1.48 2.54 -2.05"]}}, "lone_adatom": {"binding_against_the_free_atom_eV": {"PBEsol": 3.29, "r²SCAN+rVV10": 3.02, "RPBE": 2.4}, "in_PBEsol": {"each_atom's_nearest_in_the_slab_ang": ["Ti 2.68, Ti 2.69, Ti 2.71"], "heights_over_the_clean_slab's_highest_atom_but_H_ang": [2.01], "largest_move_of_a_slab_atom_but_H_ang": 0.1, "atoms'_Hirshfeld_moments_muB": [0.0], "moment_of_the_cell_muB": 14.9, "work_function_eV": 4.34}}, "free_atom's_unpaired_electrons": {"PBEsol": 1.0, "r²SCAN+rVV10": 1.0, "RPBE": 1.0}, "bulk_metal_cohesive_energy_eV": {"PBEsol": 3.09, "r²SCAN+rVV10": 3.17, "RPBE": 2.02}, "clean_slab_in_PBEsol": {"work_function_eV": 4.47}, "notes_on_the_results": {"doubts": ["The program questioned the state or energy of the lone adatom in PBEsol (unconfirmed_state), the flat cluster in PBEsol (unconfirmed_state) and the clean slab in PBEsol (unconfirmed_state).", "The clean slab is magnetic in PBEsol, r²SCAN+rVV10 and RPBE, which may be an artefact, and the energies there include whatever of that magnetism the metal quenches."]}, "run_times": ["search for a cluster's structures on the learned potential PET-MAD-S v1.6.0, 2 runs (65 to 66 atoms): 67 to 204 s each on 8 vCPUs (Intel Xeon).", "search for a cluster's structures on the learned potential PET-OMat-S v1.0.0, 2 runs (65 to 66 atoms): 77 to 180 s each on 8 vCPUs (Intel Xeon).", "PBEsol points of a first look at a cluster (first steps chosen on PET-MAD-S v1.6.0, corrected to them), in the DFT code, 6 runs (65 to 66 atoms): 154 to 873 s each on 8 vCPUs (AMD EPYC, Intel Xeon).", "PBEsol points of a first look at a cluster (first steps chosen on PET-OMat-S v1.0.0, corrected to them), in the DFT code, 6 runs (65 to 66 atoms): 134 to 516 s each on 8 vCPUs (AMD EPYC, Intel Xeon).", "PBEsol points that relax a cluster (first steps chosen on PET-OMat-S v1.0.0, corrected to them), in the DFT code (66 atoms): 1,534 s on 8 vCPUs (Intel Xeon).", "PBEsol points that relax a cluster, with the search for lower states (first steps chosen on PET-OMat-S v1.0.0, corrected to them), in the DFT code, 2 runs (65 to 66 atoms): 1,550 to 2,777 s each on 16 vCPUs (AMD EPYC).", "PBEsol points that relax a cluster, with the search for lower states (first steps chosen on PET-MAD-S v1.6.0, corrected to them), in the DFT code, 2 runs (65 to 66 atoms): 2,283 to 2,318 s each on 16 vCPUs (Intel Xeon).", "r²SCAN+rVV10 points that relax a cluster, with the search for lower states (first steps chosen on PET-OMat-S v1.0.0, corrected to them), in the DFT code, 2 runs (65 to 66 atoms): 574 to 645 s each on 16 vCPUs (AMD EPYC).", "RPBE points that relax a cluster, with the search for lower states (first steps chosen on PET-OMat-S v1.0.0, corrected to them), in the DFT code, 2 runs (65 to 66 atoms): 552 to 623 s each on 16 vCPUs (AMD EPYC, Intel Xeon).", "PBEsol single points of a cluster lifted off its slab, with the search for lower states, in the DFT code (2 atoms): 11 s on 8 vCPUs (AMD EPYC 9755).", "r²SCAN+rVV10 relaxation of a bulk metal in the DFT code, 2 runs (1 to 2 atoms): 8 to 12 s each on 8 vCPUs (AMD EPYC).", "r²SCAN+rVV10 relaxation of a clean slab (64 atoms): 1,666 s on 16 vCPUs (AMD EPYC).", "PBEsol relaxation of a bulk metal in the DFT code, 2 runs (1 to 2 atoms): 8 to 9 s each on 8 vCPUs (AMD EPYC).", "PBEsol relaxation of a clean slab, 2 runs (64 atoms): 190 to 1,103 s each on 16 vCPUs (AMD EPYC).", "test of whether clusters break a slab's bonds, on the learned potential PET-MAD-S v1.6.0 (68 atoms): 100 s on 4 vCPUs (AMD EPYC).", "test of whether clusters break a slab's bonds, on the learned potential PET-OMat-S v1.0.0 (68 atoms): 65 s on 4 vCPUs (AMD EPYC).", "RPBE relaxation of a bulk metal in the DFT code, 2 runs (1 to 2 atoms): 8 to 9 s each on 8 vCPUs (AMD EPYC).", "RPBE relaxation of a clean slab, 2 runs (64 atoms): 91 to 288 s each on 16 vCPUs (AMD EPYC).", "PBEsol single point of a clean slab, with the search for lower states, in the DFT code (64 atoms): 1,028 s on 16 vCPUs (AMD EPYC).", "PBEsol states of a free atom in the DFT code (1 atoms): 9 s on 8 vCPUs (AMD EPYC).", "r²SCAN+rVV10 single point of a clean slab, with the search for lower states, in the DFT code (64 atoms): 422 s on 16 vCPUs (AMD EPYC).", "r²SCAN+rVV10 states of a free atom in the DFT code (1 atoms): 28 s on 8 vCPUs (AMD EPYC).", "RPBE single point of a clean slab, with the search for lower states, in the DFT code (64 atoms): 314 s on 16 vCPUs (AMD EPYC).", "RPBE states of a free atom in the DFT code (1 atoms): 10 s on 8 vCPUs (AMD EPYC)."]}